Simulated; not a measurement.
{"film": "amorphous Ga₂O₃", "defect": "an added N₂ molecule", "series": "N₂ molecules in amorphous Ga₂O₃, from site to site", "method": "Plane-wave PAW DFT in our DFT code, at the one k-point (¼, ¼, ¼) and at the film's own fixed lattice. r²SCAN found the structures, with the middle of a smooth cutoff at 330 eV in the searches and then at 540 eV. HSE06, DD-PBE0 and HISS are single points at those structures, at 510 eV. DD-PBE0 has 1/ε∞ = 0.307 of exact exchange, by the film's calculated ε∞, and HISS is a double range-separated hybrid. An even number of electrons was relaxed without spin, and then tested for a lower magnetic state in r²SCAN, but not in the hybrids. \"HSE06, relaxed\" is no single point, but has each structure converged again in HSE06. At each charge DFT relaxed starting structures about the site. Where a first round of those gave a form of the wanted sort, with an even number of electrons, a learned potential proposed more. The lowest form of that sort was taken, which needn't be the lowest in the cell. Where hops were searched, it then settled, step by step, into any lower minimum that it reaches with its charge kept, either over less than 0.2 eV or, if that minimum is no hop away, by a way no higher than its lowest hop. The film wasn't annealed about it. Only whole, neutral N₂ was searched. The first starts lay within about 3.5 Å of the chosen O, and were followed wherever they relaxed to. No dispersion correction was added, which would lower a molecule's energy in the film. Its turning and rattling are treated as harmonic vibrations, which is crude in a wide void. A hop moves the defect by over 1.5 Å, or changes which anions are bonded to each other. It keeps its charge all the way, and in r²SCAN has a barrier back of at least 0.15 eV. Ways on which the charge leaves for a band weren't aimed at, and don't count. A hop may only cross the void that it's in, and leaving that can take several times as much, so the lowest doesn't show how mobile it is. It starts beside its cell's widest void, so the barriers to leaving that are probably higher than those between narrower places. A hop's barrier is r²SCAN's highest saddle over the start, with no zero-point energy or correction for images. Where it has several, those within 0.1 eV of that one were tested too, and some lower ones, as where its prefactor is large. Its rate adds the waiting time over any of them that lengthens the wait by a quarter or more in some method. An untested one may still be the slowest. A rate is along that one way, and counts no time in any minimum but the start. A hop's end may fall further. A single hop may be undone, so these aren't the activation energies of diffusion. Climbing-image nudged elastic bands (NEBs) ran towards the likeliest neighbouring minima. A saddle was sought at each hump, and any that converged was relaxed down both sides, until saddles, or NEBs with no hump, joined the two ends, or a few rounds had run. The lowest hops found are given, with each sort of end in turn. Rates are from harmonic transition-state theory with quantum modes and no thermal expansion, times Skodje and Truhlar's tunnelling factor for a parabolic barrier. A prefactor is one saddle's rate divided by exp(−barrier/kT), so it includes the zero-point energy, which the barrier leaves out. Every method's rate has r²SCAN's prefactor, in which any other mode within 15 cm⁻¹ of zero counts as 15. The modes are the whole cell's, at the lower cutoff. Structures and charges are r²SCAN's. A way that was still unjoined after a few rounds of NEBs was dropped, unless those put it under every joined hop, in which case more were run. In, Ga and Zn count as bonded to O, F or N within 2.65, 2.35 and 2.5 Å, and to Cl within 0.35 more. Two anions are bonded within 2.1 Å, or 2.3 with Cl. A metal's count of O leaves out an added O₂. Its bond to O is broken or made if it passes that length by 0.15 Å on both sides.", "film's_making": "The film is modelled by 8 cubic, periodic and stoichiometric cells of 180 atoms, with no surface and no hydrogen of their own. A learned potential cooled each from a melt, at 10 K/ps from 1,900 to 700 K, at no pressure. r²SCAN relaxed the cells to zero pressure, though a cube keeps a shear stress of about 1 GPa, and aged them: it put a vacancy (neutral, and +2) or a proton at each O, or a hydride beside each metal atom, relaxed, undid that and relaxed again, and kept any form that was over 0.04 eV lower with no O–O or metal–metal bond. A wider search can still find lower ones. A sputtered or ALD film isn't made so, and its structure may differ.", "known_errors": "At 14 sites of seven such defects in two compositions, r²SCAN's search was repeated with about twice the starts and paths. Two, of F and Cl in an O's place, found lower starts and hadn't ended. Of the others' 14 lowest barriers, eight stayed within 0.05 eV, and six fell, by 3 to 23%, so a lower hop is often missed. Converged again in cells four times as large, in r²SCAN at the lower cutoff, 13 barriers moved by 0.06 eV (root mean square; 4% of their mean), and one of them by about 20%. Another, which moves 26 atoms, didn't converge there. At the same structures, 94 r²SCAN barriers, none of them O₂'s, differed in VASP by 0.05 eV (root mean square; 4% of their mean), and the oxide ion's by 9%. Against the RPA at the same structures, 131 barriers of F, Cl, N₂ and the oxide ion differed by 8% in r²SCAN, 4% in HSE06, 5% in DD-PBE0 and 14% in HISS (root mean squares, over their mean of 1.3 eV). These defects' prefactors weren't tested, and nor was the harmonic approximation.", "lab_check": "We know of no measured barrier or rate that is surely this defect's, so these values are unchecked.", "cell": {"atoms": "Ga72 O108", "side_Å": 12.74, "film's_density_g/cm³": 5.26}, "site": "cell 3, site 82, an O that was chosen beside its cell's widest void", "charges": [{"charge": "0", "start": {"it_is": "an N₂ molecule", "bonds": ["N–N at 1.097 Å"], "its_anions": [{"atom": "N", "its_metals_(and_how_many_O_each_has)": "none", "Bader_charge_e": -0.03}, {"atom": "N", "its_metals_(and_how_many_O_each_has)": "none", "Bader_charge_e": -0.07}]}, "search": "12 relaxations at neighbouring places, 19 NEBs and 7 saddles, some of which may be the same", "hops": [{"hop": "N₂ moves to another place", "its_move_Å": 2.14, "saddles_on_the_way": 1, "film's_change": {"furthest_move": "N by 2.18 Å", "move_over_0.5_Å": "2 N, 4 O and 3 Ga", "bonds_broken": "5 Ga–O", "bonds_made": "7 Ga–O"}, "saddle": {"its_unstable_mode_moves_most": "Ga", "bonds": ["N–N at 1.096 Å"], "its_anions": [{"atom": "N", "its_metals_(and_how_many_O_each_has)": "none", "Bader_charge_e": -0.01}, {"atom": "N", "its_metals_(and_how_many_O_each_has)": "none", "Bader_charge_e": -0.1}], "moving_O's_metals": "Ga at 1.84 Å (4 O), Ga at 1.91 Å (5 O)", "atoms_within_3.5_Å_of_the_moving_O_xyz": "O 0.00 0.00 0.00; Ga -0.08 -1.75 0.57; Ga -1.55 0.55 0.96; Ga -1.51 -0.77 -1.75; N 1.21 0.60 2.05; O 0.13 -0.27 -2.56; O -1.36 -1.11 1.90; O -2.68 -0.25 -0.31; O -0.96 -2.42 -0.90; Ga 2.64 0.88 -0.26; O -0.98 2.16 1.66; N 0.70 0.11 2.88; O -0.07 2.66 -1.37; O 2.91 -0.87 0.23; Ga -0.36 1.49 -2.78; O 1.00 -3.01 1.35; O 2.42 1.68 -1.85; O -2.11 0.97 -2.61", "imaginary_wavenumber_cm⁻¹": 95}, "end": {"it_is": "an N₂ molecule", "bonds": ["N–N at 1.097 Å"], "its_anions": [{"atom": "N", "its_metals_(and_how_many_O_each_has)": "none", "Bader_charge_e": -0.12}, {"atom": "N", "its_metals_(and_how_many_O_each_has)": "none", "Bader_charge_e": 0.03}]}, "end_over_the_start_eV": {"r²SCAN": 1.73, "HSE06": 1.8, "DD-PBE0": 1.85, "HISS": 2.11, "HSE06, relaxed": 1.79}, "barrier_eV": {"r²SCAN": 2.01, "HSE06": 2.09, "DD-PBE0": 2.17, "HISS": 2.39, "HSE06, relaxed": 2.08}, "barrier's_range_across_methods": {"eV": 0.37, "percent_of_their_mean": 17}, "zero-point_change_eV": -0.05, "rates": {"100 °C": {"prefactor_THz": 190.0, "log10_of_the_rate_per_second": {"r²SCAN": -12.9, "HSE06": -14.0, "DD-PBE0": -15.0, "HISS": -17.9, "HSE06, relaxed": -13.8}, "range_in_decades": 5.0}, "250 °C": {"prefactor_THz": 160.0, "log10_of_the_rate_per_second": {"r²SCAN": -5.2, "HSE06": -6.0, "DD-PBE0": -6.7, "HISS": -8.8, "HSE06, relaxed": -5.8}, "range_in_decades": 3.6}, "400 °C": {"prefactor_THz": 150.0, "log10_of_the_rate_per_second": {"r²SCAN": -0.9, "HSE06": -1.5, "DD-PBE0": -2.0, "HISS": -3.7, "HSE06, relaxed": -1.4}, "range_in_decades": 2.8}}}], "barriers_of_the_other_hops_that_were_found,_in_r²SCAN_at_the_lower_cutoff_eV": [3.48]}], "note_on_the_runs": "A run of rough relaxations has up to four, with the time of all and the steps of the longest.", "run_times": ["rough r²SCAN relaxations of a search, in our DFT code, 3 runs (182 atoms): 561 to 1,075 s each on 4 vCPUs (AMD EPYC, Intel Xeon).", "rough r²SCAN bands, with their saddles and descents, in our DFT code, 19 runs (182 atoms): 327 to 5,026 s each on 4 vCPUs (AMD EPYC, Intel Xeon).", "r²SCAN saddle search and single point, in our DFT code (182 atoms): 495 s on 8 vCPUs (Intel Xeon).", "single points in HSE06, DD-PBE0, HISS, with the search for lower states, in our DFT code, 2 runs (182 atoms): 45 to 80 s each on one H100.", "HSE06 saddle search and single point, in our DFT code (182 atoms): 34 s on one H100.", "r²SCAN relaxation and single point, in our DFT code (182 atoms): 294 s on 8 vCPUs (Intel Xeon).", "HSE06 relaxation and single point, in our DFT code (182 atoms): 26 s on one H100.", "the whole cell's rough r²SCAN force constants, by finite differences, in our DFT code, 2 runs (182 atoms): 245 to 260 s each on one H100."]}